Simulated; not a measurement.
{"formula": "Y10RuIn3", "space_group": "P6_3/mmc", "property": "orbital make-up of the electronic states", "method": {"name": "r²SCAN, with Löwdin's projections of the states", "program": "our DFT code", "known_error": "In our tests on 61 crystals, our DFT code and VASP agreed within 0.05 eV on a centre and 1 point on a share nine times in ten, but another choice of orbitals often changes a share by 10 to 60% of itself, and typically moves a centre by 0.1 eV, or by 0.3 for an early metal's d and 0.7 for a metal's p."}, "notes": ["Our DFT code projects the states on free atoms' orbitals, made orthogonal by Löwdin's method, and our own script averages over energy, so counts and shares are approximate.", "A shell's centre is the mean energy of the middle 80% of its filled states, over all its element's atoms, and its marks are the means around their 10% and 90% points. Its count includes its share of the bonds, so a formally empty shell has one too.", "Energies are from the Fermi level, and states are counted down to −12 eV, or −17 for Y 4d, In 5s and In 5p. A shell may have gaps between its marks, so its centre is a mean and needn't be a level. Weight in a distant band can pull a mark far out, and the centre too.", "Densities of states are of both spins, and are converged to about 5%, except beside narrow peaks and in dips. Those at the Fermi level are averaged over about 0.1 eV, so beside a steep edge they take in its tail.", "The rest of the states lies in shells that aren't named, such as most elements' outer s, or in no orbital, as between the atoms. Most metals' empty p shells aren't projected on, so their neighbours' counts and shares take in part of that weight.", "The d shell of Y is wide enough to take in part of the neighbours' states, so its weight in the filled states and at the Fermi level can be too high.", "These states are calculated without spin–orbit coupling, which would split In 5p."], "values": {"filled_shells": {"Y 4d": {"electrons_per_atom": 2.0, "centre_eV": -1.33, "lower_mark_eV": -3.4, "upper_mark_eV": -0.3}, "Ru 4d": {"electrons_per_atom": 7.5, "centre_eV": -2.22, "lower_mark_eV": -2.6, "upper_mark_eV": -1.4}, "In 5s": {"electrons_per_atom": 1.2, "centre_eV": -5.79, "lower_mark_eV": -7.1, "upper_mark_eV": -3.3}, "In 5p": {"electrons_per_atom": 2.5, "centre_eV": -1.91, "lower_mark_eV": -4.0, "upper_mark_eV": -0.6}}, "states_at_the_fermi_level_per_eV_per_atom": 0.77, "mean_states_per_eV_per_atom_in_ranges_from_the_fermi_level": {"−1.5 to 0 eV": 0.86, "−0.3 to 0 eV": 0.67, "0 to 0.3 eV": 0.99, "0 to 1.5 eV": 1.12}, "shares_at_the_fermi_level_percent": {"Y 4d": 74, "In 5p": 12, "Ru 4d": 2, "In 5s": 1, "the rest": 12}, "states_at_the_fermi_level_per_eV_per_atom_of_its_element": {"Y 4d": 0.8, "Ru 4d": 0.17, "In 5s": 0.021, "In 5p": 0.42}}, "structure": {"cell": {"a": 9.826, "c": 9.666}, "sites": [["Y", "2a", 0, 0, 0], ["Y", "6h", 0.5401, 0.0802, 0.25], ["Y", "12k", 0.2106, 0.4212, 0.0615], ["Ru", "2c", "1/3", "2/3", 0.25], ["In", "6h", 0.8819, 0.7638, 0.25]], "relaxed_in": "r²SCAN", "starting_structure": "a guess, made by putting other elements into another crystal's structure, and relaxing or resizing it with learned potentials"}, "ground_state": {"method": "r²SCAN", "program": "our DFT code", "energy_above_hull_meV_per_atom": 4, "magnetic_order": "none"}, "notes_on_the_results": {"notes": ["Within 1.5 eV of the Fermi level the density of states, per eV and atom and averaged over about 0.1 eV, is highest (1.89) at +1.30 eV. Within 1.5 eV of the Fermi level it is lowest (0.52) at −0.10 eV."]}, "run_times": {"this_property": ["Our DFT code, r²SCAN single point with density of states (28 atoms, 4×4×4 k-mesh, 448-point k-mesh for the density of states): 3.8 min on 16 vCPUs (Intel Xeon)."]}}